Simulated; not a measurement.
{"property": "segregation of a dopant, solute or vacancy to a planar fault", "host": "ZnTe", "host_structure": "zinc-blende", "fault": "coherent twin boundary on (1 1 1)", "guest": "Co on a site of Zn, neutral", "series": ["Guests on sites of Zn at the coherent twin boundary on (1 1 1) in zinc-blende ZnTe"], "definition": "A segregation energy is that of the cell with the guest at a site, less that with it at the reference, 8.4 Å from the fault's middle. A negative one means that the fault binds the guest. The twin is a rotated one, which keeps the crystal's polarity. The record is for this charge alone, which needn't be the stable one.", "method": "r²SCAN, with plane waves and PAW, in a fixed periodic cell of 240 sites, in which the faults lie 18 Å apart and the guest 15.0 Å from its images. The learned potential PET-MAD, which knows no charge, relaxed 20 starts, with the guest or its neighbours pushed off each site. r²SCAN relaxed every atom, from each ideal site, shaken and without symmetry. The plane waves faded out smoothly about a cutoff of 510 eV, with Gaussian smearing of 0.01 eV, and energies are taken to zero width. The k-mesh was 2×2×1, shifted off Γ. The DFT code's search for lower electronic states ran on each final structure, and included magnetic ones. HSE06 and PBEsol repeated the main sites as single points on r²SCAN's structures, at 390 and 390 eV. The structures were scaled by 0.992 for PBEsol, which brings the pure host to that functional's own volume. There is no spin–orbit coupling, and no vibration or temperature. Neighbours are listed out to 3.23 Å, or to 1.22 times the nearest one's distance if that is more.", "known_errors": "No segregation energy has been checked against a measurement. Wider or longer cells moved ten guests' energies by 0.003 eV (3%) on average, and at most by 0.019. A search with about three times the starts, and harder shakes, changed one of 32 cases drawn at random by over 0.01 eV: an interstitial H, by 0.08. None of those guests had a lone pair.", "segregation_energy_on_the_site_nearest_the_fault's_middle_eV": {"r2SCAN": 0.018, "HSE06": 0.01, "PBEsol": 0.029}, "agreement": "A method is within 0.01 of zero, so the sign is unsure. They span 0.019, or 100% of their mean size.", "lowest_site_near_the_fault": {"height_ang": -4.86, "segregation_energy_eV": {"r2SCAN": 0.001, "HSE06": 0.0, "PBEsol": 0.002}}, "sites": [{"height_ang": -1.33, "segregation_energy_eV": {"r2SCAN": 0.018, "HSE06": 0.01, "PBEsol": 0.029}, "r2SCAN": {"without_the_guest": {"stacking": "hexagonal", "neighbours_ang": "3 Te at 2.649, 1 Te at 2.657", "bader_charge_e": 0.61}, "neighbours_ang": "3 Te at 2.604, 1 Te at 2.618", "move_off_the_site_ang": 0.01, "bader_charge_e": 0.6, "moment_muB": 2.41, "gap_on_a_mesh_that_misses_the_band_edges_eV": 1.29}}, {"height_ang": 2.22, "segregation_energy_eV": {"r2SCAN": 0.006, "HSE06": 0.002, "PBEsol": 0.01}, "r2SCAN": {"without_the_guest": {"stacking": "cubic", "neighbours_ang": "4 Te at 2.648", "bader_charge_e": 0.61}, "neighbours_ang": "4 Te at 2.605", "move_off_the_site_ang": 0.0, "bader_charge_e": 0.6, "moment_muB": 2.4, "gap_on_a_mesh_that_misses_the_band_edges_eV": 1.29}}, {"height_ang": -4.86, "segregation_energy_eV": {"r2SCAN": 0.001, "HSE06": 0.0, "PBEsol": 0.002}, "r2SCAN": {"without_the_guest": {"stacking": "cubic", "neighbours_ang": "4 Te at 2.648", "bader_charge_e": 0.61}, "neighbours_ang": "4 Te at 2.603", "move_off_the_site_ang": 0.0, "bader_charge_e": 0.6, "moment_muB": 2.4, "gap_on_a_mesh_that_misses_the_band_edges_eV": 1.3}}, {"height_ang": 5.74, "segregation_energy_eV": {"r2SCAN": 0.0}, "r2SCAN": {"without_the_guest": {"stacking": "cubic", "neighbours_ang": "4 Te at 2.648", "bader_charge_e": 0.61}, "neighbours_ang": "4 Te at 2.603", "move_off_the_site_ang": 0.0, "bader_charge_e": 0.6, "moment_muB": 2.4, "gap_on_a_mesh_that_misses_the_band_edges_eV": 1.29}}, {"height_ang": -8.39, "role": "the reference", "stands_at_eV": 0.0, "r2SCAN": {"without_the_guest": {"stacking": "cubic", "neighbours_ang": "4 Te at 2.648", "bader_charge_e": 0.61}, "neighbours_ang": "4 Te at 2.604", "move_off_the_site_ang": 0.0, "bader_charge_e": 0.6, "moment_muB": 2.4, "gap_on_a_mesh_that_misses_the_band_edges_eV": 1.3}}], "change_in_the_fault's_energy_for_each_percent_of_those_sites_mJ_per_m2": {"about": "It's an estimate for dilute guests spread at random, with no segregation. One part sums the energies on the 3 atomic planes of Zn nearest the fault, and is uncertain by about 0.1, from the reference alone. The other is from the fault's own stress, as each per cent changes the lattice by −0.022%, taken as alike along all axes.", "r2SCAN": 0.2, "its_parts": {"from_the_sites": 0.2, "from_the_lattice": 0.0}}, "relaxation_volume_at_the_reference_from_the_cell's_pressure_r2SCAN_ang3": -3.7, "clean_fault_r2SCAN": {"energy_mJ_per_m2": 10.8, "expansion_along_the_normal_ang": 0.017, "volume_for_each_site_ang3": 28.6}, "perfect_crystal_r2SCAN": {"space_group": "F-43m (216)", "unstrained_cell_to_which_the_indices_refer": {"a_ang": 6.114, "b_ang": 6.114, "c_ang": 6.114, "alpha": 90.0, "beta": 90.0, "gamma": 90.0}, "bulk_modulus_at_fixed_shape_and_sites_GPa": 50, "unstrained_gap_eV": 1.8}, "structures_r2SCAN": {"about": "The atoms are those nearest the guest, in Å from it, with z along the fault's normal.", "cell_ang": [[12.97, -7.488, 0.0], [0.0, 14.977, 0.0], [0.0, 0.0, 35.335]], "at_a_height_of_-1.33_ang": ["Co 0.000 0.000 0.000", "Te 2.127 1.228 -0.865", "Te -2.128 1.228 -0.865", "Te -0.001 -2.457 -0.865", "Te 0.000 0.000 2.618", "Zn 2.158 1.246 -3.515", "Zn 0.000 -2.492 -3.515", "Zn -2.159 1.246 -3.515", "Zn 2.156 3.735 0.008", "Zn 4.312 0.000 0.008", "Zn -2.157 -3.735 0.009", "Zn 2.156 -3.735 0.008", "Zn -4.313 0.000 0.008", "Zn -2.157 3.735 0.008", "Zn 2.153 1.243 3.545", "Zn 0.000 -2.486 3.545", "Zn -2.153 1.243 3.545"], "at_the_reference": ["Co 0.000 0.000 0.000", "Te 0.000 0.000 2.603", "Te 2.126 1.227 -0.867", "Te 0.000 -2.455 -0.867", "Te -2.126 1.227 -0.867", "Zn -2.157 1.245 -3.518", "Zn 2.157 1.245 -3.518", "Zn -2.155 -1.244 3.521", "Zn 2.154 -1.244 3.521", "Zn 0.000 -2.491 -3.518", "Zn 0.000 2.488 3.521", "Zn 2.157 3.734 -0.001", "Zn 4.312 0.001 -0.001", "Zn 2.155 -3.735 -0.001", "Zn -2.155 -3.735 -0.001", "Zn -4.313 0.001 -0.001", "Zn -2.158 3.734 -0.001"]}, "run_times": ["r²SCAN relaxation of the perfect crystal, in the DFT code (2 atoms): 9 s on 8 vCPUs (AMD EPYC).", "r²SCAN relaxation of a fault, with single points of it and of the perfect crystal, in the DFT code (20 atoms): 104 s on 16 vCPUs (Intel Xeon).", "a search of a guest's sites and forms on the learned potential PET-MAD (240 atoms): 70 s on 16 vCPUs (Intel Xeon).", "r²SCAN runs of the wide cell without a guest, in the DFT code, 2 runs (240 atoms): 109 to 395 s each on 16 vCPUs (AMD EPYC, Intel Xeon).", "r²SCAN relaxation and single point of a guest at one site, in the DFT code (240 atoms): 1,177 s on 32 vCPUs (AMD EPYC).", "r²SCAN relaxation and single point of a guest at one site, in the DFT code, 4 runs (240 atoms): 76 to 77 s each on one H100.", "HSE06 single points on r²SCAN's structures, in the DFT code (240 atoms): 294 s on one H100.", "PBEsol search for the perfect crystal's volume, in the DFT code (2 atoms): 5 s on 8 vCPUs (AMD EPYC).", "PBEsol single points on r²SCAN's structures, in the DFT code, 4 runs (240 atoms): 673 to 1,099 s each on 16 vCPUs (AMD EPYC 9755, Intel Xeon 6975P-C)."]}